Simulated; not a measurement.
{"reaction": "WH(CH3)5 + BH3 → WH2(CH3)4 + BH2CH3", "what": "Exchange of ligands in the gas: CH3 on W changes places with H on the B of BH3.", "about": "One reaction of two uncharged molecules in the gas. The first is a precursor for atomic layer or chemical vapour deposition, a fragment of one or the product of its earlier exchanges, and the other a co-reactant, etchant, by-product or radical that it may meet. Such reactions run where doses overlap, and are only analogues of those on a surface. The reaction was listed by rule, so the same pair may react faster in another way, and its molecules may never have been made. Each is taken as a monomer, though some, such as BH3 and many of Al's, dimerise. Formulas show which atoms are joined, and no multiple bonds.", "method": {"program": "PySCF 2.15.1, in Gaussian basis sets with density fitting. Elements beyond Kr have scalar-relativistic core potentials, and lighter ones no relativity.", "search": "The learned potential OrbMol-v2 searched each molecule's shapes, conformers and spins. It sought the path from random guesses with the bonds half made, and by drawing the free molecules together, and followed each saddle down on both sides. Isomers of one complex are taken to interconvert freely.", "structures": "The lowest few forms of each molecule and the lowest path's saddles were relaxed in ωB97X-D3(BJ), in def2-TZVP with def2-SVP on C and H. So were that path's intermediates, and the reactants' complex and the deepest one where the potential binds them by over 34 kJ/mol, in one whole spin. That functional also gave the harmonic vibrations (by finite differences), the dipoles, the Mayer bond orders and the Hirshfeld charges, whose free atoms are spherical, spin-restricted Hartree–Fock ones. A structure that is marked as repeated is ωB97X-V's instead, as are its vibrations.", "energies": "Single points on those structures in def2-TZVPD, with no counterpoise correction. ωB97M-V is the main method, and each molecule has the spin that is lowest in it. Open shells are unrestricted, and so is a singlet saddle, pair's complex or molecule with a partly filled d shell, where ωB97X-D3(BJ) finds that lower. Those states were tested for stability only in that functional, from which the others start. The d⁰ molecules of Cr, Ru and Os were tested too, unless a doubt says otherwise, but are taken as open shells only where all four functionals prefer that by 8 kJ/mol or more, since exact exchange favours it. Other singlet molecules are restricted and untested. r²SCAN has no exact exchange, and usually puts barriers too low. Spin–orbit coupling is left out, but for the levels of free O, OH and halogen atoms, which are from separate first-order PBE0 runs in our DFT code.", "CCSD(T)": "On restricted Hartree–Fock orbitals with a frozen core, in def2-TZVPP, plus MP2's change on going to def2-QZVPP. It isn't extrapolated to a complete basis. Transition metals' outer s and p shells, and the d shells of Ga to Br and In to I, are correlated in these valence bases with no counterpoise correction, which overbinds their saddles and complexes (by up to 26 kJ/mol, or 39%, in a few tests in MP2).", "thermal_terms": "Ideal gases at 1 bar, of rigid rotors with unscaled harmonic vibrations, each in one conformer. The entropy of modes under about 100 cm⁻¹ is damped by Grimme's formula. All the methods share these terms.", "rates": "Transition-state theory from the free reactants over each saddle, with Eckart's tunnelling. That is in series with their meeting, as hard spheres 5 Å across, and with the products' parting, by detailed balance with such a meeting (or for a single product, with its falling apart at kT/h). They're forward rates, in the limit of high pressure, with any complex in a steady state. An error of 10 kJ/mol changes one eightfold at 300 °C. The shared entropies' error can be tenfold too, and isn't in the spread."}, "known_errors": ["Against measurements on small molecules, ωB97M-V missed three of our five marks. Its reaction enthalpies are off by 7 kJ/mol on average (8%) in 27 cases with no transition metal, which passed, and by 20 (24%) in 14 with one, which missed. Its 16 rates of abstraction are off threefold on average, which passed. Its 12 other rates are off twentyfold, and their changes between like cases by 106%, which missed. The worst are its only two of transition metals: Ti(NMe2)4 with NH3 is ten million times too slow, for no known reason, and Fe(CO)4 with H2, which changes spin, 20,000 times too fast. Its 20 activation energies are off by 7 kJ/mol (42%), which missed. In that order CCSD(T), which lacks that Ti case, is off by 6%, 16%, elevenfold, eightfold and 21%. Four more cases have no calculated rate. Nearly all the rates are of silanes and germanes, and none is of Mo, W, Ru, Rh or Ir, nor of an exchange between centres, a silylation, an addition to an oxo or a transfer of O.", "In 47 random cases with a rate, most of them small, a separate search from other random starts gave one over ten times higher in 1 (2%), by 300,000 times, and over ten times lower in 2.", "DFT refines only the potential's lowest saddle for a stage, unless that fails. "], "molecules": {"WH(CH3)5": {"spin": "singlet", "reacting_bonds": ["W–C 2.13 Å, order 1.08"], "charges_e": ["W +0.58"], "dipole_D": 1.57, "symmetry_number": 1}, "BH3": {"spin": "singlet", "reacting_bonds": ["B–H 1.20 Å, order 0.98"], "charges_e": ["B +0.18"], "dipole_D": 0.0, "symmetry_number": 6}, "WH2(CH3)4": {"spin": "singlet", "reacting_bonds": ["W–H 1.68 Å, order 0.92"], "charges_e": ["W +0.54"], "dipole_D": 1.91, "symmetry_number": 1}, "BH2CH3": {"spin": "singlet", "reacting_bonds": ["B–C 1.56 Å, order 1.16"], "charges_e": ["B +0.18"], "dipole_D": 0.71, "symmetry_number": 1}}, "reaction_enthalpy_at_298_K_kJ_mol": {"ωB97M-V": -64.3, "PW6B95-D3(BJ)": -64.5, "PBE0-D3(BJ)": -69.8, "r²SCAN-D4": -66.6, "CCSD(T)": -56.3, "range": "13.5 kJ/mol, 21% of their mean size", "signs": "agree"}, "of_which_zero_point_kJ_mol": 1.1, "reaction_entropy_at_298_K_J_mol_K": 34.1, "ωB97M-V_reaction_free_energy_at_1_bar_kJ_mol": {"100 °C": -76.9, "200 °C": -80.0, "300 °C": -83.0, "400 °C": -85.9}, "paths": [{"whole_spin": "singlet", "tries": 64, "path": "The lowest found. A lower one may exist.", "stages": [{"repeated": "So it was repeated in ωB97X-V, which gave any structure and vibrations here.", "no_barrier": "On the potential the free reactants can fall together into the products' complex with no barrier. ωB97X-V single points at 24 places on that approach, from +5 to -146 kJ/mol over those molecules in their lowest spins (with the zero of the first run), show none over 4 kJ/mol, though one between two of them wouldn't show, and that functional and basis tend to bind more than ωB97M-V does."}], "lowest_complexes_found": [{"what": "the products' complex", "enthalpy_over_the_free_reactants_at_298_K_kJ_mol": {"ωB97M-V": -154.5, "PW6B95-D3(BJ)": -164.5, "PBE0-D3(BJ)": -169.2, "r²SCAN-D4": -158.4, "range": "14.7 kJ/mol, 9% of their mean size", "signs": "agree"}, "entropy_at_298_K_J_mol_K": -156.7, "parting": ["W–C 3.77 Å, order 0.00", "B–H 1.29 Å, order 0.54"], "forming": ["W–H 1.89 Å, order 0.40", "B–C 1.57 Å, order 1.26"], "other_bonds_between_the_two": ["W–B 2.20 Å, order 0.67", "W–H 2.04 Å, order 0.27", "W–H 2.00 Å, order 0.29"], "charge_on_the_first_reactants_atoms_e": 0.0}, {"what": "the reactants' complex", "enthalpy_over_the_free_reactants_at_298_K_kJ_mol": {"ωB97M-V": -116.4, "PW6B95-D3(BJ)": -123.6, "PBE0-D3(BJ)": -121.8, "r²SCAN-D4": -119.4, "range": "7.2 kJ/mol, 6% of their mean size", "signs": "agree"}, "entropy_at_298_K_J_mol_K": -177.1, "parting": ["W–C 2.18 Å, order 1.10", "B–H 1.30 Å, order 0.51"], "forming": ["W–H 1.91 Å, order 0.40", "B–C 2.75 Å, order 0.02"], "other_bonds_between_the_two": ["W–B 2.47 Å, order 0.50", "H–B 1.30 Å, order 0.52"], "charge_on_the_first_reactants_atoms_e": 0.21}]}], "rates": {"no_saddle": "The methods enter only by the reaction's free energy, so their agreement says nothing of the rate's error.", "°C": [100, 200, 300, 400], "log10_rate_constant_cm3_per_molecule_and_s": {"hard spheres": [-9.2, -9.2, -9.1, -9.1]}, "ωB97M-V_log10_chance_per_collision": [0.0, 0.0, 0.0, 0.0], "ωB97M-V_limited_at_300_°C_by": "the reactants' meeting, so this is only a ceiling, and the need to line up can make the real rate far lower"}, "run_times": ["search over shapes, conformers and spins, with the learned potential OrbMol-v2, 4 runs (4 to 22 atoms): 12 to 99 s each on 4 vCPUs (AMD EPYC, Intel Xeon).", "ωB97X-D3(BJ) relaxations and vibrations, and single points in four functionals, in PySCF, 3 runs (19 to 22 atoms): 810 to 1,654 s each on 8 vCPUs (AMD EPYC).", "ωB97X-D3(BJ) relaxations and vibrations, and single points in four functionals, in PySCF, 2 runs (4 to 7 atoms): 14 to 70 s each on 4 vCPUs (AMD EPYC, Intel Xeon).", "search for a reaction's path, with the learned potential OrbMol-v2 (26 atoms): 838 s on 16 vCPUs (AMD EPYC).", "ωB97X-D3(BJ) single points along a path, and a saddle search from its top, in PySCF (26 atoms): 3,652 s on 8 vCPUs (AMD EPYC).", "ωB97X-V single points along a path, in PySCF (26 atoms): 1,148 s on 32 vCPUs (AMD EPYC).", "ωB97X-D3(BJ) relaxation of a complex, its vibrations, and single points in four functionals, in PySCF, 2 runs (26 atoms): 2,939 to 2,974 s each on 8 vCPUs (AMD EPYC).", "CCSD(T) in a triple-zeta basis, and MP2 in that and a quadruple-zeta one, in PySCF (22 atoms): 2,992 s on 32 vCPUs (Intel Xeon).", "CCSD(T) in a triple-zeta basis, and MP2 in that and a quadruple-zeta one, in PySCF, 2 runs (4 to 7 atoms): 5 to 24 s each on 4 vCPUs (AMD EPYC).", "search for forms with the ligands in other places, with the learned potential OrbMol-v2 (19 atoms): 107 s on 4 vCPUs (AMD EPYC).", "CCSD(T) in a triple-zeta basis, and MP2 in that and a quadruple-zeta one, in PySCF (19 atoms): 1,740 s on 16 vCPUs (AMD EPYC)."]}